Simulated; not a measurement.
{"property": "nucleation of a metal on a surface: a small cluster, flat against heaped", "metal": "Al", "atoms": 4, "substrate": "β-Si₃N₄(10-10) with 4.5 NH₂ and 4.5 NH per nm²", "series": ["Al clusters on β-Si₃N₄(10-10) with 4.5 NH₂ and 4.5 NH per nm², by the number of atoms", "Clusters of 4 atoms on β-Si₃N₄(10-10) with 4.5 NH₂ and 4.5 NH per nm², by the metal", "Clusters of 4 Al atoms, by the substrate"], "slab": "The slab was cut from the bulk crystal, with six planes of Si. Its lowest layers are held at the bulk's places, and their cut bonds are capped with H. Its top was annealed with the learned potential PET-MAD-S 1.6, and r²SCAN+rVV10 then chose among several forms. Its cell has 120 atoms.", "method": "Plane-wave PAW DFT, with a dipole correction, a 2×2 k-mesh and 0.03 eV of Gaussian smearing, from which the energies are extrapolated to none. r²SCAN+rVV10 (cutoff 510 eV) chose the structures. PBEsol (510 eV) and rev-vdW-DF2 (510 eV) relaxed those again wherever they give a value, with no wider search. All are on r²SCAN+rVV10's lattice. HSE06+D3(BJ) (510 eV) gives single points on r²SCAN+rVV10's structures. In the DFT code each final energy had a search for lower electronic states with collinear spins, which doesn't try every magnetic order. There is no spin–orbit, zero-point or thermal term, and no vibrations were calculated. The free atom is in each method's lowest state, which needn't be the real atom's.", "search": "The learned potentials PET-MAD-S v1.6.0 and PET-OMat-S v1.0.0 (with D3) and a third one relaxed 490 random, grown and altered starts, and any that split or came within 4.3 Å of its periodic image was dropped. r²SCAN+rVV10 at 450 eV on a 1×1 k-mesh shifted off Γ began to relax 17 of their low structures, and went on with 5, of which 3 had the full settings. A potential also chose some of the relaxations' steps, but every structure here ends on DFT's own forces (at most 0.06 eV/Å, or 0.08 in the other relaxed methods).", "definitions": "A cluster is heaped if an atom sits on top of others, or stands over 1.2 Å above one and clearly further from the slab, so an upright one counts. Any other is called flat, and can be tilted, puckered or even three-dimensional. Either may be a saddle. One under which a bond of the slab has parted counts apart, as reacted. Reactions, alloying and defects weren't searched for. But for their difference, the energies are of the lower of flat and heaped, and a positive binding is a gain.", "known_errors": "This method missed our own marks against measurements. In r²SCAN+rVV10, dimers' binding on metals had a median error of 47% (0.09 eV; always guessing the measured median gives 34%), too strong in 6 of 14, with the right sign in 10 of 11 changes over 0.1 eV. Lone atoms' binding, nearly all on metals, had a median error of 26% (0.53 eV; always guessing the measured median gives 15%), too strong in 21 of 26, with the right sign in 48 of 62 changes over 0.1 eV. Whether the flat cluster of six is the lower gave the observed wetting in 50 of 59 pairs, and wrongly said 'wets' in 9 and 'does not wet' in 0, while guessing that metals alone are wetted gets 50. No nitride, silica or passivated face was among these. A search of twice the effort from another seed, on 25 random pairs of this sort, ended over 0.1 eV lower for 8 of 129 structures and as much higher for 1 (by at most 1.2 eV, or 11% of that one's binding against free atoms). It found 6 forms that the first hadn't, and missed 3. With a denser mesh (and a metal one layer thicker) or a wider sheet, the binding per atom of 12 clusters of four against free atoms moved by at most 0.09 eV (2%). Heaped less flat moved by at most 0.11 eV (10% of its mean size), but for one case whose new search missed the lowest heap, by 2.0 eV.", "doubts": ["Some of these results are doubtful; see the notes after them."], "energies_eV": {"heaped less flat, for the whole cluster (positive if flat is lower)": {"r²SCAN+rVV10": 0.5, "PBEsol": 0.37, "rev-vdW-DF2": 0.56, "HSE06+D3(BJ)": 0.53}, "binding per atom, against lone adatoms": {"r²SCAN+rVV10": 1.14, "PBEsol": 1.2, "rev-vdW-DF2": 1.03, "HSE06+D3(BJ)": 1.11}, "binding of the last atom, against a lone adatom": {"r²SCAN+rVV10": 1.65, "PBEsol": 1.86, "rev-vdW-DF2": 1.59}, "energy per atom over the bulk metal": {"r²SCAN+rVV10": 1.31, "PBEsol": 1.33, "rev-vdW-DF2": 1.11}, "binding per atom, against free atoms": {"r²SCAN+rVV10": 2.43, "PBEsol": 2.48, "rev-vdW-DF2": 2.24, "HSE06+D3(BJ)": 2.46}, "binding against two clusters, of 2 and 2 atoms": {"r²SCAN+rVV10": 2.4, "PBEsol": 2.71, "rev-vdW-DF2": 2.42, "HSE06+D3(BJ)": 2.36}}, "agreement_on_the_sign": {"heaped less flat, for the whole cluster (positive if flat is lower)": "all 4 methods agree", "binding per atom, against lone adatoms": "all 4 methods agree"}, "structures_in_r²SCAN+rVV10": {"surface_cell_ang": [[11.56, 0.0], [-1.57, 11.45]], "flat": {"shape": "planar", "raised_atoms": 0, "distances_between_neighbours_ang": [2.51, 2.51, 2.52, 2.52, 3.34], "each_atom's_nearest_in_the_slab_ang": ["N 2.02", "H 2.58", "H 2.59", "N 2.05"], "heights_over_the_clean_slab's_highest_atom_but_H_ang": [0.88, 1.19, 1.18, 0.79], "largest_move_of_a_slab_atom_but_H_ang": 0.44, "bader_charge_e": 0.36, "atoms'_Hirshfeld_moments_muB": [0.0, 0.0, 0.0, 0.0], "moment_of_the_cell_muB": 0.0, "highest_filled_and_lowest_empty_level_on_the_mesh_from_the_vacuum_eV": [-4.0, -2.52], "binding_within_the_cluster_lifted_off_and_frozen_eV": 6.31, "binding_of_that_frozen_cluster_to_the_slab_eV": 3.41, "distance_to_its_periodic_image_ang": 9.1, "atoms_from_its_middle_ang": ["Al -1.10 -1.26 -0.13", "Al 1.39 -1.21 0.18", "Al -1.39 1.21 0.17", "Al 1.10 1.26 -0.22"], "nearest_slab_atoms_ang": ["N -2.32 -2.66 -0.93", "N 2.36 2.70 -0.94", "H 2.00 3.58 -0.56", "H 3.28 2.46 -0.57", "H -1.98 -3.58 -0.61", "H -3.28 -2.47 -0.61", "H 0.81 -1.00 -2.32", "H -1.07 0.65 -2.33", "H 3.96 0.23 -0.58", "H -0.31 3.95 -0.58", "H -4.16 -0.51 -0.43", "H 0.07 -4.20 -0.43", "Si -2.39 -2.73 -2.73", "N 1.52 1.76 -3.43", "H -3.12 2.44 -2.35", "H 2.89 -2.80 -2.32", "Si 2.56 2.94 -2.74"]}, "heaped": {"shape": "planar", "raised_atoms": 2, "distances_between_neighbours_ang": [2.48, 2.54, 2.59, 2.6, 2.62], "each_atom's_nearest_in_the_slab_ang": ["N 2.12, H 2.43", "H 2.56, H 2.75", "H 3.34", "N 2.01, N 2.06"], "heights_over_the_clean_slab's_highest_atom_but_H_ang": [-0.17, 1.23, 2.31, 0.7], "largest_move_of_a_slab_atom_but_H_ang": 0.3, "bader_charge_e": 0.47, "atoms'_Hirshfeld_moments_muB": [0.0, 0.0, 0.0, 0.0], "moment_of_the_cell_muB": 0.0, "highest_filled_and_lowest_empty_level_on_the_mesh_from_the_vacuum_eV": [-3.55, -2.32], "binding_within_the_cluster_lifted_off_and_frozen_eV": 6.41, "binding_of_that_frozen_cluster_to_the_slab_eV": 2.81, "distance_to_its_periodic_image_ang": 7.5, "atoms_from_its_middle_ang": ["Al -0.70 -0.17 -1.19", "Al 0.35 -2.10 0.22", "Al 0.09 0.19 1.29", "Al 0.26 2.07 -0.32"], "nearest_slab_atoms_ang": ["N 0.09 3.96 -0.99", "N 2.20 2.18 -1.01", "N -1.36 0.20 -3.16", "H -2.14 0.83 -2.86", "H 0.74 -1.82 -2.30", "H 2.58 1.30 -0.66", "H 0.77 4.57 -0.52", "H -0.83 4.40 -0.75", "H 2.73 2.91 -0.55", "H -2.00 -3.38 -0.45", "H 0.05 -4.94 -0.48", "N 0.84 -1.71 -3.33", "Si -0.26 1.40 -3.89", "Si 0.21 4.16 -2.77", "Si 2.41 2.25 -2.77", "N 1.39 1.06 -3.48"]}}, "states_in_HSE06+D3(BJ)": {"flat": {"moment_of_the_cell_muB": 0.0, "highest_filled_and_lowest_empty_level_on_the_mesh_from_the_vacuum_eV": [-4.06, -2.32]}, "heaped": {"moment_of_the_cell_muB": 0.0, "highest_filled_and_lowest_empty_level_on_the_mesh_from_the_vacuum_eV": [-3.69, -2.12]}, "clean slab": {"band_edges_from_the_vacuum_on_a_2x2_mesh_through_Gamma_eV": [-5.44, -0.76]}, "D3's_part_of_heaped_less_flat_which_can_jump_with_coordination_eV": 0.06}, "lone_adatom": {"binding_against_the_free_atom_eV": {"r²SCAN+rVV10": 1.29, "PBEsol": 1.28, "rev-vdW-DF2": 1.2, "HSE06+D3(BJ)": 1.34}, "in_r²SCAN+rVV10": {"each_atom's_nearest_in_the_slab_ang": ["N 2.17, N 2.18"], "heights_over_the_clean_slab's_highest_atom_but_H_ang": [0.94], "largest_move_of_a_slab_atom_but_H_ang": 0.24, "bader_charge_e": 0.23, "atoms'_Hirshfeld_moments_muB": [0.6], "moment_of_the_cell_muB": 1.0, "highest_filled_and_lowest_empty_level_on_the_mesh_from_the_vacuum_eV": [-2.32, -1.63]}}, "free_atom's_unpaired_electrons": {"r²SCAN+rVV10": 1.0, "PBEsol": 1.0, "rev-vdW-DF2": 1.0, "HSE06+D3(BJ)": 1.0}, "bulk_metal_cohesive_energy_eV": {"r²SCAN+rVV10": 3.74, "PBEsol": 3.81, "rev-vdW-DF2": 3.35}, "clean_slab_in_r²SCAN+rVV10": {"band_edges_from_the_vacuum_on_a_2x2_mesh_through_Gamma_eV": [-4.8, -0.71]}, "other_runs": "Those of the lone adatom, the clean slab and the other references are in this pair's record of two atoms, and each smaller cluster's in its own.", "notes_on_the_results": {"doubts": ["Under the lone adatom, a slab atom over 4.5 Å away moved by 1.1 Å, so its energy may include a change of the surface itself.", "An atom of the heaped cluster of 3 lies 0.7 Å below the slab's highest atom but H, and so in the surface or a hollow of it.", "Under the flat cluster, a slab atom over 4.5 Å away moved by 1.2 Å, so its energy may include a change of the surface itself.", "Under the heaped cluster, a slab atom over 4.5 Å away moved by 1.0 Å, so its energy may include a change of the surface itself."]}, "run_times": ["relaxations with a learned potential, and not DFT, 5 runs (124 atoms): 1 to 24 s each on one shared H100.", "search for a cluster's structures on the learned potential PET-MAD-S v1.6.0 (124 atoms): 1,221 s on 8 vCPUs (AMD EPYC).", "search for a cluster's structures on the learned potential PET-OMat-S v1.0.0 (124 atoms): 1,356 s on 8 vCPUs (AMD EPYC).", "r²SCAN+rVV10 points of a first look at a cluster, in the DFT code, 9 runs (124 atoms): 11 to 12 s each on one H100.", "r²SCAN+rVV10 points of a first look at a cluster (first steps chosen on PET-MAD-S v1.6.0, corrected to them), in the DFT code, 4 runs (124 atoms): 21 to 24 s each on one H100.", "r²SCAN+rVV10 points of a first look at a cluster (first steps chosen on PET-OMat-S v1.0.0, corrected to them), in the DFT code, 4 runs (124 atoms): 18 to 23 s each on one H100.", "r²SCAN+rVV10 points that relax a cluster, in the DFT code, 2 runs (124 atoms): 10 to 13 s each on one H100.", "r²SCAN+rVV10 points that relax a cluster (first steps chosen on PET-MAD-S v1.6.0, corrected to them), in the DFT code, 2 runs (124 atoms): 28 to 31 s each on one H100.", "r²SCAN+rVV10 points that relax a cluster (first steps chosen on PET-OMat-S v1.0.0, corrected to them), in the DFT code (124 atoms): 29 s on one H100.", "r²SCAN+rVV10 points that relax a cluster, with the search for lower states, in the DFT code, 2 runs (124 atoms): 17 to 19 s each on one H100.", "r²SCAN+rVV10 points that relax a cluster, with the search for lower states (first steps chosen on PET-MAD-S v1.6.0, corrected to them), in the DFT code (124 atoms): 28 s on one H100.", "PBEsol points that relax a cluster, with the search for lower states, in the DFT code, 2 runs (124 atoms): 21 to 24 s each on one H100.", "rev-vdW-DF2 points that relax a cluster, with the search for lower states, in the DFT code, 2 runs (124 atoms): 19 to 25 s each on one H100.", "HSE06+D3(BJ) single point of a cluster on its slab, with the search for lower states, in the DFT code, 2 runs (124 atoms): 39 s each on one H100.", "r²SCAN+rVV10 single points of a cluster lifted off its slab, with the search for lower states, in the DFT code, 2 runs (4 atoms): 13 to 15 s each on one H100."]}